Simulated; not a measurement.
{"film": "amorphous Ga–Zn oxide (Ga:Zn = 2:1)", "defect": "an added N₂ molecule", "method": "Plane-wave PAW DFT in our DFT code, at the one k-point (¼, ¼, ¼) and at the film's own fixed lattice. r²SCAN found the structures, with the middle of a smooth cutoff at 330 eV in the searches and then at 540 eV. HSE06, DD-PBE0 and HISS are single points at those structures, at 510 eV. DD-PBE0 has 1/ε∞ = 0.313 of exact exchange, by the film's calculated ε∞, and HISS is a double range-separated hybrid. An even number of electrons was relaxed without spin, and then tested for a lower magnetic state in r²SCAN, but not in the hybrids. \"HSE06, relaxed\" is no single point, but has each structure converged again in HSE06. At each charge DFT relaxed starting structures about the site. Where a first round of those gave a form of the wanted sort, with an even number of electrons, a learned potential proposed more. The lowest form of that sort was taken, which needn't be the lowest in the cell. Where hops were searched, it then settled, step by step, into any lower minimum that it reaches with its charge kept, either over less than 0.2 eV or, if that minimum is no hop away, by a way no higher than its lowest hop. The film wasn't annealed about it. Only whole, neutral N₂ was searched. The first starts lay within about 3.5 Å of the chosen O, and were followed wherever they relaxed to. No dispersion correction was added, which would lower a molecule's energy in the film. Its turning and rattling are treated as harmonic vibrations, which is crude in a wide void. A formation energy counts from the free molecule at rest. A site that has no such form, as one that traps nothing, has no value. Two sites that lead to one form count once. Each quantity is over the sites that have it in all the methods shown, if there are at least four, and a method that lacks over a fifth of its sites isn't shown. Any groups are by the metals about the defect's anion, or for a level or a filling about the O that was taken out.", "film's_making": "The film is modelled by 8 cubic, periodic and stoichiometric cells of 168 atoms, with no surface and no hydrogen of their own. A learned potential cooled each from a melt, at 10 K/ps from 1,900 to 700 K, at no pressure. r²SCAN relaxed the cells to zero pressure, though a cube keeps a shear stress of about 1 GPa, and aged them: it put a vacancy (neutral, and +2) or a proton at each O, or a hydride beside each metal atom, relaxed, undid that and relaxed again, and kept any form that was over 0.04 eV lower with no O–O or metal–metal bond. A wider search can still find lower ones. A sputtered or ALD film isn't made so, and its structure may differ.", "known_errors": {"levels": "At 30 sites of ten such defects in three compositions, r²SCAN's search was repeated with up to twice the starts and other random shakes. Of their 55 forms, 51 kept their energy within 0.05 eV. The other four differed by 0.3 to 0.5 eV (20 to 35% of r²SCAN's mean gap), two each way, so a search can miss a lower form. In cells four times as large, relaxed again in r²SCAN at the lower cutoff and with no new search, 55 formation energies moved by 0.13 eV, and 39 levels by 0.12 (root mean squares; both about 9% of that gap). Those of charged added O, of two holes and of two trapped electrons moved by up to 0.5. At the same structures, 16 r²SCAN levels differed in VASP by 0.04 eV, and 47 formation energies by 0.08 (root mean squares; 3 and 6% of that gap)."}, "lab_check": {"levels": "No energy or level of this defect in an amorphous film was compared with a measurement, so those and their trends with composition are unchecked."}, "density_g/cm³": 5.08, "sites": "8 in 8 cells, each an O that was chosen beside its cell's widest void", "of_which_had_their_hops_searched,_and_so_could_settle_lower": 8, "mean_gap_eV": {"r²SCAN": 1.87, "HSE06": 3.1, "DD-PBE0": 4.44, "HISS": 4.05, "HSE06, relaxed": 3.13}, "the formation energy at charge 0, in eV": {"sites": 8, "mean": {"r²SCAN": 0.52, "HSE06": 0.89, "DD-PBE0": 0.85, "HISS": 0.79, "HSE06, relaxed": 0.89}, "standard_deviation": {"r²SCAN": 0.31, "HSE06": 0.37, "DD-PBE0": 0.37, "HISS": 0.38, "HSE06, relaxed": 0.36}, "least": {"r²SCAN": 0.05, "HSE06": 0.34, "DD-PBE0": 0.31, "HISS": 0.27, "HSE06, relaxed": 0.33}, "most": {"r²SCAN": 0.95, "HSE06": 1.35, "DD-PBE0": 1.29, "HISS": 1.31, "HSE06, relaxed": 1.35}}}